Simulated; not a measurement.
{"material": "Fm-3m PbSe(111) on P6₃/mmc MoSe₂(0001)", "family": "junctions of semiconductors and insulators", "design": {"substrate": "MoSe2", "film": "PbSe", "fit": 1}, "method": "One abrupt interface between two stoichiometric slabs in vacuum, at 0 K, with the film strained to the substrate. Indices are on the axes of each space group's standard setting. Each crystal was relaxed beforehand in r²SCAN+rVV10 in VASP. The learned potential PET-MAD ranked its faces and endings, and with D3 chose the arrangement, and but for magnetic metals and some other magnets set the film's thinning and inner displacements and each slab's far face, which DFT holds as they are. r²SCAN+rVV10 in our DFT code (PAW, 480 eV, dipole correction) relaxed up to 6 Å on each side of the interface, and the same atoms of each slab alone, for up to three pairs of endings. The values are those of the pair with the highest work of separation less the cost of its two cuts, which is the potential's less what the bare slabs gain in DFT. Band edges are those of the unstrained bulk crystals in HSE06, plus any spin–orbit shift, lined up by the atoms' potentials in each slab's middle, and followed to the interface along any field there. The spin–orbit shifts of PbSe are HSE06's own, on that build. They're how far the whole zone's edges move, against the mean potential, when the coupling is turned on. The spin–orbit shifts of MoSe₂ are from r²SCAN in VASP.", "check_against_measurements": {"summary": "The valence offsets were compared with published measurements on 103 pairs, whatever face was measured, and the conduction offsets on 40, many of them derived from measured gaps. They were 0.91 and 0.93 eV off (root mean square). Half of the valence offsets were within 0.38 eV, but 19 missed by over 1 eV, and the worst by 3.9 eV. Sorted afterwards, those with a face that is said to be made neutral by a partly filled plane, or with a warning of a field, did no better than predicting no change, and those with a gap of over 6 eV were about 1.2 eV off. The work and the dipole are unchecked. About a fifth of the library was added after this comparison: most of its magnets, ordered alloys and semimetals, every crystal of over 24 atoms, and those with Pr, Nd or a noble gas.", "properties": {"valence offset": {"bar": "missed, with a mean error in a change of 0.92 eV, against a bar of 0.35 and 1.76 for predicting no change", "least_change_taken_as_resolved": "0.95 eV"}, "conduction offset": {"bar": "missed, with a mean error in a change of 0.70 eV, against a bar of 0.35 and 1.42 for predicting no change", "least_change_taken_as_resolved": "0.95 eV"}}}, "known_limit": "Our DFT code often warns that a k-mesh, which is shifted off Γ, lacks the crystal's symmetry. For 107 bulk crystals with that warning, the HSE06 gaps were within 0.1 eV of VASP's. Its effect on the slabs is untested.", "warnings": ["Nothing tests how far the two crystals would react in time, or whether this interface could be grown. Other faces, endings or oxygen contents can give very different values."], "caution": "Some of these results are doubtful; see the notes after them.", "substrate": {"formula": "MoSe2", "space_group": "P6_3/mmc", "lattice_lengths_A": [3.31, 3.31, 13.126], "face": "(0001)", "cells_in_the_ending": 1, "outer_planes_before_relaxing": "Se, Mo at 1.7 Å", "on_the_relaxed_bare_face": "each element's outermost atom lies at a depth of 0.0 Å for Se and 1.7 Å for Mo", "hse06_gap_eV": 1.39, "r2scan_rvv10_gap_without_spin_orbit_coupling_eV": 1.0, "spin_orbit_coupling_included": true, "bare_ionisation_energy_eV": 5.4, "bare_electron_affinity_eV": 4.01}, "film": {"formula": "PbSe", "space_group": "Fm-3m", "lattice_lengths_A": [6.145, 6.145, 6.145], "face": "(111)", "cells_in_the_ending": 2, "outer_planes_before_relaxing": "Pb, Se₂ at 1.8 Å", "on_the_relaxed_bare_face": "each element's outermost atom lies at a depth of 0.0 Å for Pb and 1.3 Å for Se", "note": "The lattice lengths are the unstrained crystal's, and the bare levels the strained film's.", "hse06_gap_eV": 0.15, "r2scan_rvv10_gap_without_spin_orbit_coupling_eV": 0.57, "spin_orbit_coupling_included": true, "bare_ionisation_energy_eV": 4.09, "bare_electron_affinity_eV": 3.94}, "fit": "4 cells of PbSe(111) on 7 of MoSe₂(0001), with [1-10] along [5-4-10], in 66.4 Å² and 140 atoms; the film is strained by +0.8% and +0.8% in the plane and −1.0% along its normal", "values": {"valence_offset_eV": 1.14, "conduction_offset_eV": -0.1, "work_of_separation_J_per_m2": 0.27, "shortest_distance_across_A": 3.33, "interface_dipole_eV": -0.17, "alignment": "between types I and II, as the two conduction edges are nearly level"}, "standard_errors": {"valence_offset_eV": 0.2, "conduction_offset_eV": 0.2, "interface_dipole_eV": 0.2}, "definitions": {"valence_offset_eV": "The film's valence edge less the substrate's.", "conduction_offset_eV": "The film's conduction edge less the substrate's.", "work_of_separation_J_per_m2": "The energy to part the interface into two relaxed slabs, with the film still strained.", "shortest_distance_across_A": "The shortest distance between an atom of the substrate and one of the film.", "interface_dipole_eV": "How far joining raises the film's levels against the substrate's, from where a common vacuum level puts them.", "standard_errors": "Rough allowances for tied endings, a field in a slab, charge in r²SCAN's bands or a semimetal's gap on the k-mesh. They aren't statistical, and leave out the method's own error."}, "search": ["the learned potential PET-MAD, with D3's dispersion, relaxed 32 placings, and has a work of separation of 0.35 J/m² for this one", "MoSe₂ ends, before relaxing and in one cell of its face, in Se, Mo at 1.7 Å", "PbSe(111) is made neutral by a partly filled outer plane, and ends, before relaxing and in 2 cells of its face, in Pb, Se₂ at 1.8 Å"], "other_endings": [], "bonding": "shortest distance across 3.33 Å (Pb–Se, the film's atom first); contacts within 1.17 times their covalent radii and 0.7 Å of both atoms' shortest: none", "structure": {"cell_A": [[-1.655, 8.6, 0.0], [-6.62, -5.733, 0.0], [0.0, 0.0, 64.0]], "symbols": "Se Mo Se Se Mo Se Se Mo Se Se Mo Se Se Mo Se Se Mo Se Se Mo Se Se Mo Se Se Mo Se Se Mo Se Se Mo Se Se Mo Se Se Mo Se Se Mo Se Se Mo Se Se Mo Se Se Mo Se Se Mo Se Se Mo Se Se Mo Se Se Mo Se Se Mo Se Se Mo Se Se Mo Se Se Mo Se Se Mo Se Se Mo Se Se Mo Se Pb Se Se Pb Pb Se Se Pb Pb Se Se Pb Pb Se Se Pb Pb Se Se Pb Pb Se Se Pb Pb Se Se Pb Pb Se Se Pb Pb Se Se Pb Pb Se Se Pb Pb Se Se Pb Pb Se Se Pb Pb Se Se Pb Pb Se Se Pb", "substrate_atoms": 84, "positions_from_the_learned_potential_A": [[-3.31, -1.91, 7.04], [-4.96, -0.96, 8.69], [-3.31, -1.91, 10.34], [-4.96, -0.96, 13.63], [-3.31, -1.91, 15.29], [-4.96, -0.96, 16.95], [-3.31, -1.91, 20.19], [-4.96, -0.96, 21.85], [-3.31, -1.91, 23.51], [-4.94, -0.97, 26.77], [-3.28, -1.92, 28.42], [-4.94, -0.97, 30.07], [-4.96, 0.96, 7.04], [-6.62, 1.91, 8.69], [-4.96, 0.95, 10.34], [-6.62, 1.91, 13.63], [-4.96, 0.96, 15.29], [-6.62, 1.91, 16.95], [-4.96, 0.96, 20.19], [-6.62, 1.91, 21.85], [-4.96, 0.96, 23.51], [-6.59, 1.9, 26.76], [-4.94, 0.95, 28.42], [-6.61, 1.91, 30.05], [-1.65, 0.96, 7.04], [-3.31, 1.91, 8.69], [-1.65, 0.95, 10.34], [-3.31, 1.91, 13.63], [-1.66, 0.96, 15.29], [-3.31, 1.91, 16.95], [-1.66, 0.96, 20.19], [-3.31, 1.91, 21.85], [-1.66, 0.96, 23.51], [-3.28, 1.89, 26.76], [-1.63, 0.93, 28.42], [-3.27, 1.9, 30.07], [-3.31, 3.82, 7.04], [-4.96, 4.78, 8.69], [-3.31, 3.82, 10.34], [-4.96, 4.78, 13.63], [-3.31, 3.82, 15.29], [-4.96, 4.78, 16.95], [-3.31, 3.82, 20.19], [-4.96, 4.78, 21.85], [-3.31, 3.82, 23.51], [-4.93, 4.77, 26.76], [-3.26, 3.8, 28.41], [-4.92, 4.75, 30.04], [-6.62, 3.82, 7.04], [-6.62, -3.82, 8.69], [-6.62, 3.82, 10.34], [-6.62, -3.82, 13.63], [-6.62, 3.82, 15.29], [-6.62, -3.82, 16.95], [-6.62, 3.82, 20.19], [-6.62, -3.82, 21.85], [-6.62, 3.82, 23.51], [-6.6, -3.83, 26.76], [-6.59, 3.82, 28.41], [-6.59, -3.84, 30.06], [-6.62, -1.91, 7.04], [-1.65, 4.78, 8.69], [-6.62, -1.91, 10.34], [-1.66, 4.78, 13.63], [-6.62, -1.91, 15.29], [-1.66, 4.78, 16.95], [-6.62, -1.91, 20.19], [-1.66, 4.78, 21.85], [-6.62, -1.91, 23.51], [-1.62, 4.76, 26.76], [-6.59, -1.92, 28.42], [-1.62, 4.76, 30.08], [-1.65, 6.69, 7.04], [-1.65, -0.96, 8.69], [-1.65, 6.69, 10.34], [-1.66, -0.96, 13.63], [-1.66, 6.69, 15.29], [-1.66, -0.96, 16.95], [-1.66, 6.69, 20.19], [-1.66, -0.96, 21.85], [-1.66, 6.69, 23.51], [-1.63, -0.97, 26.76], [-1.63, 6.67, 28.41], [-1.63, -0.98, 30.08], [-5.95, -1.18, 56.96], [-3.69, -0.74, 55.45], [-6.79, -3.57, 55.6], [-1.94, 4.05, 53.68], [-4.38, -3.11, 53.8], [-6.16, -1.22, 51.93], [-3.54, 5.97, 52.01], [-3.61, -0.73, 50.21], [-6.92, -3.6, 50.21], [-1.95, 4.05, 48.45], [-4.44, -3.12, 48.45], [-6.09, -1.21, 46.7], [-3.61, 5.96, 46.7], [-3.61, -0.73, 44.94], [-6.92, -3.6, 44.94], [-1.95, 4.05, 43.18], [-4.44, -3.12, 43.18], [-6.09, -1.21, 41.43], [-3.61, 5.96, 41.43], [-3.61, -0.73, 39.67], [-6.92, -3.6, 39.67], [-2.01, 4.03, 37.94], [-4.36, -3.1, 37.98], [-6.16, -1.2, 36.1], [-3.6, 5.96, 36.15], [-3.66, -0.77, 34.4], [-6.91, -3.58, 34.5], [-4.62, -3.11, 33.0], [-6.77, 3.12, 56.96], [-4.52, 3.56, 55.45], [-7.61, 0.73, 55.6], [-1.11, -0.25, 53.68], [-5.2, 1.19, 53.8], [-6.98, 3.08, 51.93], [-2.71, 1.67, 52.01], [-4.44, 3.57, 50.21], [-7.75, 0.7, 50.21], [-1.13, -0.25, 48.45], [-5.26, 1.18, 48.45], [-6.92, 3.09, 46.7], [-2.78, 1.66, 46.7], [-4.44, 3.57, 44.94], [-7.75, 0.7, 44.94], [-1.13, -0.25, 43.18], [-5.26, 1.18, 43.18], [-6.92, 3.09, 41.43], [-2.78, 1.66, 41.43], [-4.44, 3.57, 39.67], [-7.75, 0.7, 39.67], [-1.19, -0.26, 37.92], [-5.21, 1.2, 38.0], [-6.98, 3.08, 36.07], [-2.77, 1.66, 36.19], [-4.54, 3.59, 34.33], [-7.67, 0.72, 34.41], [-5.31, 1.15, 32.99]], "relaxed_positions_A": [[-3.31, -1.91, 7.04], [-4.96, -0.96, 8.69], [-3.31, -1.91, 10.34], [-4.96, -0.96, 13.63], [-3.31, -1.91, 15.29], [-4.96, -0.96, 16.95], [-3.31, -1.91, 20.19], [-4.96, -0.96, 21.85], [-3.31, -1.91, 23.51], [-4.94, -0.96, 26.76], [-3.28, -1.92, 28.42], [-4.94, -0.96, 30.07], [-4.96, 0.96, 7.04], [-6.62, 1.91, 8.69], [-4.96, 0.95, 10.34], [-6.62, 1.91, 13.63], [-4.96, 0.96, 15.29], [-6.62, 1.91, 16.95], [-4.96, 0.96, 20.19], [-6.62, 1.91, 21.85], [-4.96, 0.96, 23.51], [-6.6, 1.9, 26.76], [-4.94, 0.95, 28.42], [-6.61, 1.91, 30.05], [-1.65, 0.96, 7.04], [-3.31, 1.91, 8.69], [-1.65, 0.95, 10.34], [-3.31, 1.91, 13.63], [-1.66, 0.96, 15.29], [-3.31, 1.91, 16.95], [-1.66, 0.96, 20.19], [-3.31, 1.91, 21.85], [-1.66, 0.96, 23.51], [-3.28, 1.89, 26.75], [-1.63, 0.94, 28.41], [-3.28, 1.9, 30.07], [-3.31, 3.82, 7.04], [-4.96, 4.78, 8.69], [-3.31, 3.82, 10.34], [-4.96, 4.78, 13.63], [-3.31, 3.82, 15.29], [-4.96, 4.78, 16.95], [-3.31, 3.82, 20.19], [-4.96, 4.78, 21.85], [-3.31, 3.82, 23.51], [-4.93, 4.77, 26.75], [-3.27, 3.8, 28.4], [-4.92, 4.76, 30.05], [-6.62, 3.82, 7.04], [-6.62, -3.82, 8.69], [-6.62, 3.82, 10.34], [-6.62, -3.82, 13.63], [-6.62, 3.82, 15.29], [-6.62, -3.82, 16.95], [-6.62, 3.82, 20.19], [-6.62, -3.82, 21.85], [-6.62, 3.82, 23.51], [-6.6, -3.83, 26.76], [-6.59, 3.82, 28.41], [-6.6, -3.83, 30.07], [-6.62, -1.91, 7.04], [-1.65, 4.78, 8.69], [-6.62, -1.91, 10.34], [-1.66, 4.78, 13.63], [-6.62, -1.91, 15.29], [-1.66, 4.78, 16.95], [-6.62, -1.91, 20.19], [-1.66, 4.78, 21.85], [-6.62, -1.91, 23.51], [-1.62, 4.77, 26.75], [-6.6, -1.92, 28.42], [-1.63, 4.77, 30.08], [-1.65, 6.69, 7.04], [-1.65, -0.96, 8.69], [-1.65, 6.69, 10.34], [-1.66, -0.96, 13.63], [-1.66, 6.69, 15.29], [-1.66, -0.96, 16.95], [-1.66, 6.69, 20.19], [-1.66, -0.96, 21.85], [-1.66, 6.69, 23.51], [-1.63, -0.97, 26.76], [-1.64, 6.67, 28.41], [-1.63, -0.97, 30.08], [-5.95, -1.17, 56.94], [-3.69, -0.74, 55.43], [-6.79, -3.57, 55.58], [-1.94, 4.05, 53.66], [-4.38, -3.1, 53.77], [-6.16, -1.22, 51.91], [-3.54, 5.97, 51.99], [-3.61, -0.73, 50.19], [-6.92, -3.59, 50.19], [-1.96, 4.05, 48.43], [-4.44, -3.11, 48.43], [-6.09, -1.2, 46.68], [-3.61, 5.96, 46.68], [-3.61, -0.73, 44.92], [-6.92, -3.59, 44.92], [-1.96, 4.05, 43.16], [-4.44, -3.11, 43.16], [-6.09, -1.2, 41.41], [-3.61, 5.96, 41.41], [-3.61, -0.73, 39.65], [-6.92, -3.59, 39.65], [-1.99, 4.04, 37.89], [-4.38, -3.11, 37.91], [-6.18, -1.21, 36.08], [-3.63, 5.96, 36.2], [-3.62, -0.76, 34.36], [-6.93, -3.59, 34.43], [-4.61, -3.1, 33.04], [-6.78, 3.13, 56.94], [-4.52, 3.56, 55.43], [-7.62, 0.73, 55.58], [-1.11, -0.25, 53.66], [-5.21, 1.2, 53.77], [-6.99, 3.08, 51.91], [-2.71, 1.68, 51.99], [-4.44, 3.57, 50.19], [-7.75, 0.71, 50.19], [-1.13, -0.25, 48.43], [-5.27, 1.18, 48.43], [-6.92, 3.1, 46.68], [-2.78, 1.66, 46.68], [-4.44, 3.57, 44.92], [-7.75, 0.71, 44.92], [-1.13, -0.25, 43.16], [-5.27, 1.18, 43.16], [-6.92, 3.1, 41.41], [-2.78, 1.66, 41.41], [-4.44, 3.57, 39.65], [-7.75, 0.71, 39.65], [-1.17, -0.25, 37.87], [-5.22, 1.2, 37.92], [-7.0, 3.08, 36.05], [-2.8, 1.67, 36.22], [-4.5, 3.6, 34.29], [-7.68, 0.71, 34.36], [-5.31, 1.15, 33.02]], "largest_force_eV_per_A": 0.016}, "notes_on_the_results": {"warnings": ["PbSe's bare levels, and so the dipole, are those of its partly filled plane, and may be far from a real surface's. So may the line-up, where the crystals hardly bond.", "Spin–orbit coupling may close or invert PbSe's gap, so its edges may be out by a few tenths of an eV.", "In r²SCAN's narrower gaps the two crystals' bands overlap, so charge that passes between them may make the offsets too small.", "The comparison with measurements had no search of the whole zone, and took every spin–orbit shift from r²SCAN, so it doesn't test how the edges of PbSe are found here."]}, "run_times": ["structure search with the learned potential PET-MAD and D3 (140 atoms): 223 s on 16 vCPUs (AMD EPYC).", "r²SCAN+rVV10 potentials and edges of a bulk crystal in our DFT code, 2 runs (2 to 6 atoms): 4 to 5 s each on 16 vCPUs (AMD EPYC).", "HSE06 band edges of a bulk crystal in our DFT code, 2 runs (2 to 6 atoms): 6 to 9 s each on 16 vCPUs (AMD EPYC).", "r²SCAN+rVV10 relaxation of a slab in our DFT code, 3 runs (56 to 140 atoms): 61 to 436 s each on 16 vCPUs (AMD EPYC).", "r²SCAN+rVV10 single point of a slab in our DFT code (140 atoms): 301 s on 60 vCPUs (Intel Xeon).", "r²SCAN+rVV10 single point of a slab in our DFT code, 2 runs (56 to 84 atoms): 38 to 124 s each on 16 vCPUs (AMD EPYC).", "HSE06 band edges of MoSe₂, at listed points and over the zone, in our DFT code (6 atoms): 13 s on 16 vCPUs (AMD EPYC).", "HSE06 band edges of PbSe, at listed points and over the zone, in our DFT code (2 atoms): 9 s on 16 vCPUs (Intel Xeon).", "HSE06 band edges of PbSe over the zone, without and with spin–orbit coupling, each started from r²SCAN, in our DFT code (2 atoms): 41 s on 16 vCPUs (Intel Xeon)."]}